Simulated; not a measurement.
{"series": "Paramagnetic pairs with N on a site of O in bixbyite In₂O₃, at the charge 0", "what_changes": "its partner (a small v is a vacancy)", "about": "These values are gathered from the members' own records, and the series may have further members that aren't given here. A pair of members is compared in the methods that have both. The methods disagree on it if two put it in opposite orders, each by more than any stated margin, and it's otherwise too close to tell if one is within that margin. Signs are counted likewise. A percentage is null where the mean size is within the margin. Agreement between methods doesn't show that they're right.", "quantities": [{"quantity": "the principal hyperfine coupling of ¹¹⁵In, for the shell and along the axis where it's largest in HSE06, in MHz", "methods_and_checks": ["These are calculated by DFT in VASP, in HSE06, a dielectric-dependent PBE0, r²SCAN and PBEsol, all at HSE06's static structure, with no spin–orbit coupling. Even in the hybrids, a small isotropic part can be off by tens of per cent or more for that reason, as each record's tests on radicals show. Each cell has one k-point. For the same spin density a coupling goes as 1/S. Against measured couplings, HSE06's median error in size was 7% for nuclei other than transition-metal guests' own, which passed our check, and 39% for those, which missed it: d³ and d⁵ ions were too small, and the d⁷ and d⁸ ions of Co, Ni and Cu too large."], "members": [{"member": "Al_In, S = 1/2", "note": "on site 1 of In's 2 kinds (6 O at a mean 2.18 Å in the crystal)", "HSE06": -205.0, "DD-PBE0": -201.0, "r²SCAN": -210.0, "PBEsol": -206.0}, {"member": "Ga_In, S = 1/2", "note": "on site 2 of In's 2 kinds (6 O at a mean 2.19 Å in the crystal)", "HSE06": -213.0, "DD-PBE0": -211.0, "r²SCAN": -237.0, "PBEsol": -161.0}, {"member": "v_In, S = 1", "note": "on site 2 of In's 2 kinds (6 O at a mean 2.19 Å in the crystal)", "HSE06": 91.3, "DD-PBE0": 92.8, "r²SCAN": 106.0, "PBEsol": 165.0}], "agreement": {"margin": 1.0, "all methods": {"on_each_member's_sign": {"agree": 3, "disagree": 0}, "on_each_pair's_order": {"agree": 2, "disagree": 1}}, "DD-PBE0 against HSE06": {"on_each_member's_sign": {"agree": 3, "disagree": 0}, "on_each_pair's_order": {"agree": 3, "disagree": 0}, "mean_difference": 2.5, "mean_absolute_difference_as_percent_of_the_mean_size": 1.5, "mean_absolute_difference_in_changes_between_members_as_percent_of_their_mean_size": 0.8}, "r²SCAN against HSE06": {"on_each_member's_sign": {"agree": 3, "disagree": 0}, "on_each_pair's_order": {"agree": 3, "disagree": 0}, "mean_difference": -4.77, "mean_absolute_difference_as_percent_of_the_mean_size": 8.6, "mean_absolute_difference_in_changes_between_members_as_percent_of_their_mean_size": 12.7}, "PBEsol against HSE06": {"on_each_member's_sign": {"agree": 3, "disagree": 0}, "on_each_pair's_order": {"agree": 2, "disagree": 1}, "mean_difference": 41.6, "mean_absolute_difference_as_percent_of_the_mean_size": 24.9, "mean_absolute_difference_in_changes_between_members_as_percent_of_their_mean_size": 24.5}}}, {"quantity": "the principal hyperfine coupling of ¹⁷O, for the shell and along the axis where it's largest in HSE06, in MHz", "methods_and_checks": ["These are calculated by DFT in VASP, in HSE06, a dielectric-dependent PBE0, r²SCAN and PBEsol, all at HSE06's static structure, with no spin–orbit coupling. Even in the hybrids, a small isotropic part can be off by tens of per cent or more for that reason, as each record's tests on radicals show. Each cell has one k-point. For the same spin density a coupling goes as 1/S. Against measured couplings, HSE06's median error in size was 7% for nuclei other than transition-metal guests' own, which passed our check, and 39% for those, which missed it: d³ and d⁵ ions were too small, and the d⁷ and d⁸ ions of Co, Ni and Cu too large."], "members": [{"member": "Al_In, S = 1/2", "note": "on site 1 of In's 2 kinds (6 O at a mean 2.18 Å in the crystal)", "HSE06": -43.3, "DD-PBE0": -43.1, "r²SCAN": -46.1, "PBEsol": -42.0}, {"member": "Ga_In, S = 1/2", "note": "on site 2 of In's 2 kinds (6 O at a mean 2.19 Å in the crystal)", "HSE06": -49.6, "DD-PBE0": -49.4, "r²SCAN": -53.0, "PBEsol": -50.2}, {"member": "v_In, S = 1", "note": "on site 2 of In's 2 kinds (6 O at a mean 2.19 Å in the crystal)", "HSE06": -56.6, "DD-PBE0": -55.1, "PBEsol": -39.4}]}]}